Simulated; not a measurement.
{"material": "Pnma Ir₂Si(100) on F-43m GaAs(100)", "family": "metals on semiconductors and insulators", "design": {"substrate": "GaAs", "film": "Ir2Si", "fit": 1}, "method": "One abrupt interface between two stoichiometric slabs in vacuum, at 0 K, with the film strained to the substrate. Indices are on the axes of each space group's standard setting. Each crystal was relaxed beforehand in r²SCAN+rVV10 in VASP. The learned potential PET-MAD ranked its faces and endings, and with D3 chose the arrangement, and but for magnetic metals and some other magnets set the film's thinning and inner displacements and each slab's far face, which DFT holds as they are. r²SCAN+rVV10 in our DFT code (PAW, 480 eV, dipole correction) relaxed up to 6 Å on each side of the interface, and the same atoms of each slab alone, for up to three pairs of endings. The values are those of the pair whose joined cell has the lowest energy in that DFT, once their unlike far faces are allowed for. The joined cells have the same atoms, and what one far face costs more than another is taken from single points of the same method, on slabs as wide as one repeat of the ending, which have those far faces, as the potential relaxed them, under the same top. A pair whose interface has other shares of the elements can't be compared in that way. It is placed by its work of separation less the cost of its two cuts, which is the potential's with the bare slabs' gain in DFT taken off, against a pair that differs from it in nothing else, and where two do, against the one that puts it further forward. Band edges are those of the unstrained bulk crystals in HSE06, plus any spin–orbit shift, lined up by the atoms' potentials in each slab's middle, and followed to the interface along any field there. The spin–orbit shifts of GaAs are from r²SCAN in VASP.", "check_against_measurements": {"summary": "The barriers were compared with published measurements on 249 pairs, whatever face was measured and with a pair's two barriers related by its measured gap, and were 0.45 eV off for electrons and 0.53 for holes (root mean square), with the largest misses on wide gaps. Their differences between two substrates under one metal beat predicting none, though for electrons only narrowly without the gaps of over 5 eV, but those between two metals on one substrate didn't: they were 0.44 eV off against 0.38, though 70% of those measured at 0.2 eV or more had the right sign. The works were compared with those of 62 pairs, mostly from liquid drops on ceramics or glass and then raised by 28% (the median by which the solid metals' calculated surface energies exceed their liquids' measured surface tensions), and were 0.76 J/m² too high on average, most of all on nitrides, SiC and diamond, and their differences were worse than predicting none (1.04 against 0.54 J/m²). The dipole is unchecked. Where two metals' barriers were calculated to differ by 0.65 eV or more, the measured difference was typically a third of that, so a ranking of metals is the calculation's, and may not hold in real contacts. The 25 electron barriers that were calculated at 0.6 eV or less, with 1.5 eV or more for holes, were 0.5 eV too low on average. About a fifth of the library was added after this comparison: most of its magnets, ordered alloys and semimetals, every crystal of over 24 atoms, and those with Pr, Nd or a noble gas. Eleven electron barriers with those metals, seven of them Cr's, were then 0.77 eV off, or 0.43 without Cr on BN, which was 2.2 eV too low. Three more were stopped unfinished.", "properties": {"electron barrier": {"bar": "missed, with an error in a change of substrate of 0.63 eV, against a bar of 0.40 and 1.31 for predicting no change", "least_change_taken_as_resolved": "0.65 eV"}, "hole barrier": {"bar": "missed, with an error in a change of substrate of 0.80 eV, against a bar of 0.40 and 1.71 for predicting no change", "least_change_taken_as_resolved": "0.8 eV"}}, "failed": {"a barrier's change between two metals on one substrate": "an error of 0.44 eV, against a bar of 0.40 and 0.38 for predicting no change", "work of separation": "an error in a change of 1.04 J/m², against a bar of 0.45 and 0.54 for predicting no change"}}, "known_limit": "Against measurements of liquid metals on crystals with a gap, this method's works of separation did worse than predicting no change. They are those of ideal, clean faces, and can be many times the measured ones, above all on diamond, SiC and nitrides. Our DFT code often warns that a k-mesh, which is shifted off Γ, lacks the crystal's symmetry. For 107 bulk crystals with that warning, the HSE06 gaps were within 0.1 eV of VASP's. Its effect on the slabs is untested.", "warnings": ["Nothing tests how far the two crystals would react in time, or whether this interface could be grown. Other faces, endings or oxygen contents can give very different values."], "caution": "Some of these results are doubtful; see the notes after them.", "substrate": {"formula": "GaAs", "space_group": "F-43m", "lattice_lengths_A": [5.65, 5.65, 5.65], "face": "(100)", "cells_in_the_ending": 2, "outer_planes_before_relaxing": "Ga, As₂ at 1.4 Å, Ga₂ at 2.8 Å", "on_the_relaxed_bare_face": "each element's outermost atom lies at a depth of 0.0 Å for Ga and 0.1 Å for As", "hse06_gap_eV": 1.31, "r2scan_rvv10_gap_without_spin_orbit_coupling_eV": 1.02, "spin_orbit_coupling_included": true, "bare_ionisation_energy_eV": null, "bare_electron_affinity_eV": null}, "film": {"formula": "Ir2Si", "space_group": "Pnma", "lattice_lengths_A": [5.265, 3.976, 7.646], "face": "(100)", "cells_in_the_ending": 1, "outer_planes_before_relaxing": "Ir₂, IrSi at 1.1 Å, IrSi at 1.8 Å, Ir₂ at 2.8 Å", "on_the_relaxed_bare_face": "each element's outermost atom lies at a depth of 0.0 Å for Ir and 0.6 Å for Si", "note": "The lattice lengths are the unstrained crystal's, and the bare levels the strained film's.", "bare_work_function_eV": null}, "fit": "2 cells of Ir₂Si(100) on 4 of GaAs(100), with [001] along [01-1], in 63.8 Å² and 124 atoms; the film is strained by +4.5% and +0.5% in the plane and −2.4% along its normal", "values": {"electron_barrier_eV": 0.81, "hole_barrier_eV": 0.5, "work_of_separation_J_per_m2": 2.93, "shortest_distance_across_A": 2.41, "interface_dipole_eV": null}, "standard_errors": {}, "definitions": {"electron_barrier_eV": "The substrate's conduction edge less the Fermi level.", "hole_barrier_eV": "The Fermi level less the substrate's valence edge.", "work_of_separation_J_per_m2": "The energy to part the interface into two relaxed slabs, with the film still strained.", "shortest_distance_across_A": "The shortest distance between an atom of the substrate and one of the film.", "interface_dipole_eV": "How far joining raises the film's levels against the substrate's, from where a common vacuum level puts them."}, "search": ["the learned potential PET-MAD, with D3's dispersion, relaxed 96 placings of 6 pairs of endings, and has a work of separation of 2.94 J/m² for this one", "GaAs(100) is made neutral by a partly filled outer plane, and ends, before relaxing and in 2 cells of its face, in Ga, As₂ at 1.4 Å, Ga₂ at 2.8 Å", "Ir₂Si ends, before relaxing and in one cell of its face, in Ir₂, IrSi at 1.1 Å, IrSi at 1.8 Å, Ir₂ at 2.8 Å"], "other_endings": null, "bonding": "shortest distance across 2.41 Å (Ir–As, the film's atom first); contacts within 1.17 times their covalent radii and 0.7 Å of both atoms' shortest: Ir–As 9.4 per nm² at 2.41–2.56 Å, Si–Ga 1.6 per nm² at 2.42 Å, Ir–Ga 14.1 per nm² at 2.46–2.82 Å", "structure": {"cell_A": [[0.0, 7.99, 0.0], [-7.99, 0.0, 0.0], [0.0, 0.0, 48.0]], "symbols": "Ga As As Ga Ga As As Ga Ga As As Ga Ga As As Ga Ga As As Ga Ga As As Ga Ga As As Ga Ga As As Ga Ga As As Ga Ga As As Ga Ga As As Ga Ga As As Ga Ga As As Ga Ga As As Ga Ga As As Ga Ga As As Ga Ir Si Si Ir Ir Ir Ir Si Si Ir Ir Ir Ir Si Si Ir Ir Ir Ir Si Si Ir Ir Ir Ir Si Si Ir Ir Ir Ir Si Si Ir Ir Ir Ir Si Si Ir Ir Ir Ir Si Si Ir Ir Ir Ir Si Si Ir Ir Ir Ir Si Si Ir Ir Ir", "substrate_atoms": 64, "positions_from_the_learned_potential_A": [[-7.99, 7.99, 7.15], [-0.0, 5.7, 7.25], [-0.01, 2.29, 7.25], [-2.0, 5.99, 8.76], [-2.0, 2.0, 8.75], [-2.0, 3.99, 10.2], [-5.99, 3.99, 10.2], [-3.99, 3.99, 11.61], [-0.0, 3.99, 11.61], [-0.0, 5.99, 13.02], [-0.0, 2.0, 13.02], [-2.0, 5.99, 14.44], [-2.0, 2.0, 14.44], [-2.0, 3.99, 15.85], [-5.99, 3.99, 15.85], [-7.99, 0.0, 17.26], [-7.99, 3.99, 17.26], [-0.0, 5.99, 18.67], [-0.0, 2.0, 18.67], [-2.0, 5.99, 20.08], [-2.0, 2.0, 20.08], [-2.0, 3.99, 21.5], [-5.99, 3.99, 21.5], [-7.99, 0.0, 22.96], [-0.0, 3.99, 22.94], [-0.0, 5.97, 24.4], [-0.0, 2.01, 24.41], [-5.95, 1.92, 25.78], [-2.04, 1.93, 25.78], [-2.62, 4.04, 26.99], [-5.39, 4.03, 27.0], [-0.02, 5.46, 28.29], [-3.99, 3.99, 7.15], [-4.0, 1.71, 7.25], [-4.0, 6.28, 7.25], [-6.0, 2.0, 8.76], [-6.0, 5.99, 8.75], [-6.0, 7.99, 10.2], [-2.0, 7.99, 10.2], [-7.99, 0.0, 11.61], [-3.99, 0.0, 11.61], [-3.99, 2.0, 13.02], [-3.99, 5.99, 13.02], [-5.99, 2.0, 14.44], [-5.99, 5.99, 14.44], [-5.99, 0.0, 15.85], [-2.0, 0.0, 15.85], [-3.99, 3.99, 17.26], [-3.99, 0.0, 17.26], [-3.99, 2.0, 18.67], [-3.99, 5.99, 18.67], [-5.99, 2.0, 20.08], [-5.99, 5.99, 20.08], [-5.99, 0.0, 21.5], [-2.0, 0.0, 21.5], [-4.0, 3.98, 22.91], [-4.0, 0.04, 22.83], [-4.0, 1.95, 24.29], [-4.0, 6.07, 24.2], [-2.09, 6.1, 25.69], [-5.9, 6.1, 25.7], [-5.99, 7.95, 27.33], [-2.01, 7.96, 27.33], [-4.0, 2.42, 28.6], [-4.01, 5.39, 40.85], [-4.01, 2.96, 40.81], [-2.01, 6.87, 40.48], [-2.01, 1.59, 40.21], [-2.01, 4.2, 39.44], [-4.01, 7.78, 39.43], [-4.01, 2.5, 38.44], [-4.01, 5.31, 38.48], [-2.01, 1.1, 37.89], [-2.01, 6.55, 37.76], [-2.01, 3.55, 36.89], [-4.01, 0.3, 36.76], [-4.01, 5.35, 36.03], [-4.01, 2.74, 35.83], [-2.01, 6.73, 35.32], [-2.01, 1.36, 35.13], [-2.0, 4.35, 34.37], [-4.01, 7.53, 34.22], [-4.0, 2.54, 33.43], [-4.0, 5.17, 33.23], [-1.96, 1.2, 32.7], [-2.03, 6.54, 32.53], [-1.91, 3.64, 31.84], [-4.0, 0.31, 31.67], [-4.0, 5.4, 30.82], [-4.0, 2.9, 30.98], [-2.07, 6.73, 30.03], [-1.98, 1.45, 30.21], [-1.92, 4.23, 29.27], [-4.0, 7.96, 28.94], [-0.02, 5.39, 40.85], [-0.02, 2.96, 40.81], [-6.01, 6.87, 40.48], [-6.01, 1.59, 40.21], [-6.01, 4.2, 39.44], [-0.01, 7.78, 39.43], [-0.01, 2.5, 38.44], [-0.01, 5.31, 38.48], [-6.01, 1.1, 37.89], [-6.0, 6.55, 37.76], [-6.01, 3.55, 36.89], [-0.01, 0.3, 36.76], [-0.01, 5.35, 36.03], [-0.02, 2.74, 35.83], [-6.01, 6.73, 35.32], [-6.01, 1.36, 35.13], [-5.99, 4.35, 34.37], [-0.01, 7.53, 34.2], [-0.01, 2.54, 33.48], [-0.01, 5.15, 33.29], [-6.03, 1.21, 32.69], [-5.98, 6.52, 32.53], [-6.1, 3.65, 31.84], [-7.98, 0.26, 31.64], [-0.02, 5.51, 30.94], [-0.01, 2.94, 30.19], [-5.93, 6.73, 30.03], [-6.02, 1.47, 30.2], [-6.1, 4.24, 29.27], [-7.99, 7.85, 28.94]], "relaxed_positions_A": [[-7.99, 7.99, 7.15], [-0.0, 5.7, 7.25], [-0.01, 2.29, 7.25], [-2.0, 5.99, 8.76], [-2.0, 2.0, 8.75], [-2.0, 3.99, 10.2], [-5.99, 3.99, 10.2], [-3.99, 3.99, 11.61], [0.0, 3.99, 11.61], [0.0, 5.99, 13.02], [0.0, 2.0, 13.02], [-2.0, 5.99, 14.44], [-2.0, 2.0, 14.44], [-2.0, 3.99, 15.85], [-5.99, 3.99, 15.85], [-7.99, 0.0, 17.26], [-7.99, 3.99, 17.26], [0.0, 5.99, 18.67], [0.0, 2.0, 18.67], [-2.0, 5.99, 20.08], [-2.0, 2.0, 20.08], [-2.0, 3.99, 21.5], [-5.99, 3.99, 21.5], [-7.99, 0.01, 22.97], [-0.0, 3.99, 22.94], [-0.0, 5.97, 24.41], [-0.0, 2.01, 24.42], [-5.96, 1.95, 25.81], [-2.03, 1.95, 25.81], [-2.63, 4.07, 26.98], [-5.37, 4.07, 26.98], [-0.0, 5.41, 28.3], [-3.99, 3.99, 7.15], [-4.0, 1.71, 7.25], [-4.0, 6.28, 7.25], [-6.0, 2.0, 8.76], [-6.0, 5.99, 8.75], [-6.0, 7.99, 10.2], [-2.0, 7.99, 10.2], [-7.99, 0.0, 11.61], [-3.99, 0.0, 11.61], [-3.99, 2.0, 13.02], [-3.99, 5.99, 13.02], [-5.99, 2.0, 14.44], [-5.99, 5.99, 14.44], [-5.99, 0.0, 15.85], [-2.0, 0.0, 15.85], [-3.99, 3.99, 17.26], [-3.99, 0.0, 17.26], [-3.99, 2.0, 18.67], [-3.99, 5.99, 18.67], [-5.99, 2.0, 20.08], [-5.99, 5.99, 20.08], [-5.99, 0.0, 21.5], [-2.0, 0.0, 21.5], [-4.0, 3.97, 22.92], [-4.0, 0.05, 22.83], [-4.0, 1.94, 24.32], [-4.0, 6.07, 24.2], [-2.11, 6.16, 25.7], [-5.89, 6.16, 25.7], [-5.99, 7.98, 27.36], [-2.01, 7.98, 27.36], [-4.0, 2.44, 28.63], [-4.01, 5.39, 40.87], [-4.01, 2.96, 40.83], [-2.01, 6.87, 40.5], [-2.01, 1.59, 40.23], [-2.01, 4.19, 39.46], [-4.0, 7.77, 39.46], [-4.0, 2.49, 38.47], [-4.0, 5.31, 38.5], [-2.0, 1.09, 37.91], [-2.0, 6.54, 37.78], [-2.01, 3.55, 36.91], [-4.0, 0.3, 36.79], [-4.0, 5.35, 36.05], [-4.01, 2.74, 35.86], [-2.01, 6.73, 35.34], [-2.01, 1.35, 35.15], [-1.99, 4.35, 34.4], [-4.0, 7.5, 34.22], [-4.0, 2.53, 33.46], [-3.99, 5.13, 33.22], [-1.96, 1.19, 32.71], [-2.01, 6.51, 32.55], [-1.92, 3.63, 31.86], [-4.0, 0.27, 31.67], [-4.0, 5.35, 30.84], [-4.0, 2.78, 31.02], [-2.08, 6.73, 30.07], [-1.96, 1.47, 30.21], [-1.93, 4.23, 29.28], [-4.0, 7.97, 28.93], [-0.01, 5.39, 40.87], [-0.01, 2.96, 40.83], [-6.0, 6.87, 40.5], [-6.0, 1.59, 40.23], [-6.0, 4.19, 39.46], [-0.01, 7.77, 39.46], [-0.01, 2.49, 38.47], [-0.01, 5.31, 38.5], [-6.0, 1.09, 37.91], [-6.0, 6.54, 37.78], [-6.0, 3.55, 36.91], [-0.01, 0.3, 36.79], [-0.01, 5.35, 36.05], [-0.01, 2.74, 35.86], [-6.0, 6.73, 35.34], [-6.0, 1.35, 35.15], [-5.99, 4.35, 34.4], [-0.01, 7.5, 34.21], [-0.01, 2.53, 33.5], [0.0, 5.11, 33.28], [-6.04, 1.19, 32.71], [-5.98, 6.5, 32.55], [-6.08, 3.63, 31.86], [-7.99, 0.22, 31.66], [-0.01, 5.48, 30.92], [-0.0, 2.93, 30.13], [-5.92, 6.73, 30.07], [-6.04, 1.47, 30.21], [-6.07, 4.23, 29.28], [-7.99, 7.82, 28.95]], "largest_force_eV_per_A": 0.033}, "notes_on_the_results": {"warnings": ["GaAs's bare levels, and so the dipole, are those of its partly filled plane, and may be far from a real surface's. So may the line-up, where the crystals hardly bond.", "The joined cell has rearranged, moving an atom of Ga in GaAs by 2.4 Å, and another search could end elsewhere.", "The crystals have begun to react or mix, and the values include that. These atoms have lost at least half of their shortest bonds to their own crystal, and are bonded to the other: 1 Ga of GaAs (from As to Ir).", "The pairs of endings don't all have the same shares of the elements at their interfaces. Between those that differ, the true order depends on the elements' chemical potentials, which the ranking leaves out.", "The comparison with measurements ranked the pairs of endings by their works of separation less the learned potential's costs of cutting their faces, and wasn't repeated with this ranking."], "why_null": "Values of other_endings, bare_work_function_eV, interface_dipole_eV, bare_ionisation_energy_eV and bare_electron_affinity_eV that aren't known to be sound are left out."}, "run_times": ["structure search with the learned potential PET-MAD and D3 (124 atoms): 392 s on 16 vCPUs (AMD EPYC).", "r²SCAN+rVV10 potentials and edges of a bulk crystal in our DFT code (2 atoms): 9 s on 16 vCPUs (Intel Xeon).", "HSE06 band edges of a bulk crystal in our DFT code (2 atoms): 11 s on 16 vCPUs (Intel Xeon).", "r²SCAN+rVV10 relaxation of a slab in our DFT code, 7 runs (60 to 124 atoms): 44 to 766 s each on 16 vCPUs (AMD EPYC, Intel Xeon).", "r²SCAN+rVV10 single point of a slab in our DFT code, 7 runs (60 to 124 atoms): 38 to 458 s each on 16 vCPUs (AMD EPYC, Intel Xeon).", "r²SCAN+rVV10 single points of two or three slabs that differ in their far faces, for the ranking, in our DFT code (32 to 36 atoms): 58 s on 16 vCPUs (Intel Xeon).", "HSE06 band edges of GaAs, at listed points and over the zone, in our DFT code (2 atoms): 12 s on 16 vCPUs (AMD EPYC)."]}